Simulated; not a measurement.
{"property": "local vibrational modes of a defect", "host": "zinc-blende InP", "formula": "InP", "defect": "C on a site of P paired with Sn on a site of In", "symbol": "C_P–Sn_In", "charge": "0", "space_group_of_the_host": "F-43m", "series": ["Local modes of C on a site of P paired with another defect, in zinc-blende InP", "Local modes of C_P–Sn_In in zinc-blende InP, by charge", "Local modes of C_P–Sn_In(0) across hosts"], "method": "Every value is calculated by DFT, and not measured, in the plane-wave PAW program VASP 6.6.1, and is in the meta-GGA r²SCAN unless it's under another method's name. The cell has 64 sites, on the lattice of r²SCAN in our DFT code, with a shifted 2×2×2 k-mesh, a cutoff of 500 eV and the PAW files C_GW_new, In_d, P_GW and Sn_d. Each run began with a rough one in PBEsol. The form and spin that it starts from were the lowest at this charge in HSE06, in a search of many sites, shapes and spins in our DFT code, on an earlier build, in which this charge is stable for some Fermi levels. That leaves out states whose carrier spreads into the host's bands. Such a search misses a lower form in about 4% of cases. r²SCAN relaxed that start, and moved the light atom (C#1) by ±0.02 Å along three axes. The other force constants began as the perfect supercell's in r²SCAN, with guessed springs for new bonds. Those that a local mode needs were then calculated, by further moves along it, until at least 95% of it lay along calculated moves. That analysis is by our own code. To compare methods, r²SCAN, the screened hybrid HSE06 and the GGAs PBEsol and RPBE were each set to relax the defect in a cell of 64 sites with one k-point, and to move it there along the highest of those modes, up to three (only the highest of a degenerate set), allowing for a small change in their shape. All keep that one lattice. Each method's own would change its values. There is no dispersion term, spin–orbit coupling, temperature or zero-point expansion of the lattice.", "lab_check": "For modes of heavier atoms, r²SCAN passed a check against 45 measured lines in semiconductors, with none in an oxide. It found no mode for one. Its harmonic values of the rest were 2.0% off on average and 9% at worst, and its changes between defects in one host were 8% off, with the right sign in 269 of the 270 that were over 3%. HSE06 was about 2% off, and PBEsol and RPBE 3 to 4% too low. Over both H and heavier atoms, 45 isotope shifts were 4.6% off. Most of the measured lines were read in abstracts, reviews and tables, and no mode in a gap of the host's bands was among them.", "known_error": "No larger cell was tried in this host. In silicon, a cell of this size with this k-mesh mostly gave wavenumbers up to 3% lower than one of 216 sites, and another structure for H beside Pt or Ag. Harder PAW files at 950 eV changed 115 defects' modes by 0.5% on average and 7% at most. Moving every atom changed three defects' by at most 0.2%. A mode near a band's edge can count as local in one cell and not in another, and one can be missed if it's weakly localised, above all in a gap, or if it lies mostly on a displaced neighbour. Under 1,000 cm⁻¹ HSE06's values, which come from its forces, are now and then rough. ", "definitions": "A local mode here lies outside the perfect crystal's phonon bands (over 1% above their top, or in a gap and 2.5% clear of them), and has at least 30% of its kinetic energy on the light atoms and their neighbours. The defect's other atoms may have modes of their own, which are given apart, and only where they were calculated and lie over 2% above the bands. The point group is that of the atoms within about 3 Å of the defect, to 0.05 Å. Modes that it makes degenerate are given as one, at their mean, since the cell's shape and its k-points can split them, and can lower the point group too. Wavenumbers are harmonic unless they're called anharmonic, and are for each element's commonest isotope. Whether a mode shows in infrared absorption or Raman scattering isn't calculated. A light atom's force constants and own wavenumbers are with every other atom held, along its three principal axes, and aren't lines of a spectrum. Its quartiles are those of the wavenumbers among which its kinetic energy along that axis is shared once all atoms move. Inside the host's bands these are rough, since they rest mostly on the perfect crystal's force constants, and are no sharp lines. A small v is a vacancy.", "structure_in_r²SCAN": {"shape": "One C lies on a 4-fold site of P, with 1 Sn at 2.20 Å and 3 In at 2.27 Å. One Sn lies on a 4-fold site of In, with 1 C at 2.20 Å and 3 P at 2.59 Å. Those two atoms are 2.20 Å apart.", "point_group": "C3v", "atoms_Å": {"C#1": "0.000 0.000 0.000", "Sn#2": "1.270 -1.270 1.268", "In#3": "1.281 1.325 -1.322", "In#4": "-1.325 -1.279 -1.325", "In#5": "-1.326 1.324 1.280"}, "largest_force_left_eV/Å": 0.006}, "electrons_in_r²SCAN": {"net_spin_μB": 0, "least_gap_within_one_spin_at_the_k_point_eV": 1.78, "energies_of_other_net_spins_above_it_unrelaxed_with_64_sites_and_one_k_point_eV": {"2 μB": 1.84}}, "top_of_the_host's_phonon_bands_in_r²SCAN": "341 cm⁻¹, from the force constants of a perfect cell of 216 sites. Those lack the long-range field of the longest longitudinal optical waves, which may lie higher, or in a gap. Without that field a gap among the optical bands can also close, and a mode in it then isn't listed.", "local_modes": [{"r²SCAN_wavenumber_cm⁻¹": 534, "degeneracy": 1, "lies": "56% above the host's phonon bands", "motion": "It mainly stretches Sn#2–C#1.", "shares_of_its_kinetic_energy": {"C#1": 0.95, "Sn#2": 0.03}, "moves_for_a_longest_of_1": {"C#1": "-0.58 0.58 -0.58", "Sn#2": "0.03 -0.03 0.03"}, "changes_of_bonds_with_those_moves": {"C#1–Sn#2": 1.06, "C#1–In#3": -0.36, "C#1–In#4": -0.36, "C#1–In#5": -0.37}, "direction_of_C#1's_move": "0° from a ⟨111⟩ direction", "isotopes_in_r²SCAN": [{"change": "¹³C in place of ¹²C at C#1", "wavenumber_cm⁻¹": 514, "shift_cm⁻¹": -20.0}], "by_method_with_64_sites_and_one_k_point_cm⁻¹": {"r²SCAN": 530, "HSE06": 538, "PBEsol": 514, "RPBE": 522}, "methods'_range_as_%_of_their_mean": 4.5}, {"r²SCAN_wavenumber_cm⁻¹": 501, "degeneracy": 2, "split_in_this_cell_into_cm⁻¹": [501, 501], "lies": "47% above the host's phonon bands", "shares_of_its_kinetic_energy": {"C#1": 0.95}, "isotopes_in_r²SCAN": [{"change": "¹³C in place of ¹²C at C#1", "wavenumber_cm⁻¹": 482, "shift_cm⁻¹": -18.7}], "by_method_with_64_sites_and_one_k_point_cm⁻¹": {"r²SCAN": 502, "HSE06": 521, "PBEsol": 491, "RPBE": 499}, "methods'_range_as_%_of_their_mean": 6.0}], "light_atoms_in_r²SCAN": [{"atom": "C#1", "neighbours_Å": {"Sn#2": 2.199, "In#3": 2.268, "In#4": 2.269, "In#5": 2.269}, "principal_axes": [{"axis": "-0.58 0.58 -0.58", "force_constant_eV/Å²": 12.0, "own_wavenumber_cm⁻¹": 522, "quartiles_cm⁻¹": [530, 530, 530]}, {"axis": "0.78 0.60 -0.17", "force_constant_eV/Å²": 10.6, "own_wavenumber_cm⁻¹": 490, "quartiles_cm⁻¹": [500, 500, 500]}, {"axis": "-0.25 0.55 0.80", "force_constant_eV/Å²": 10.6, "own_wavenumber_cm⁻¹": 490, "quartiles_cm⁻¹": [500, 500, 500]}]}], "bonds_by_method_with_64_sites_and_one_k_point_Å": {"C#1–Sn#2": {"r²SCAN": 2.199, "HSE06": 2.196, "PBEsol": 2.201, "RPBE": 2.202}}, "host_crystal": {"primitive_cell_Å": ["2.9534 -2.9534 0.0000", "-2.9534 0.0000 -2.9533", "2.9534 2.9534 0.0000"], "supercell_matrices": {"64 sites": [[-2, -4, -2], [-2, 0, 2], [-2, 0, -2]]}}, "run_times": ["r²SCAN relaxation, force constants and local modes, in VASP, in the small cell, on a 2×2×2 k-mesh (64 atoms): 2,280 s on 32 vCPUs (AMD EPYC).", "r²SCAN relaxation and displacements, in VASP, in the small cell (64 atoms): 793 s on 16 vCPUs (AMD EPYC).", "HSE06 relaxation and displacements, in VASP, in the small cell (64 atoms): 2,051 s on 32 vCPUs (AMD EPYC).", "PBEsol relaxation and displacements, in VASP, in the small cell (64 atoms): 397 s on 16 vCPUs (AMD EPYC).", "RPBE relaxation and displacements, in VASP, in the small cell (64 atoms): 422 s on 16 vCPUs (Intel Xeon).", "r²SCAN single point at another spin, in VASP, in the small cell (64 atoms): 220 s on 16 vCPUs (AMD EPYC)."]}